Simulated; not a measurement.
{"property": "ideal tensile strength", "host": "Cu", "host_structure": "fcc", "load": "tension along [1 1 0]", "guest": "Mg on 1 of 16 Cu sites", "cell": "Cu15Mg", "series": ["The ideal strength of fcc Cu in tension along [1 1 0], with a guest on 1 of 16 Cu sites", "The ideal strength of fcc Cu in tension along [1 1 0], by its share of Mg on Cu sites"], "definition": "The crystal is stretched along [1 1 0], which is z, with its atoms and the other five stresses relaxed. The x axis is along [0 0 1]. The guests form an ordered, neutral superlattice, whether or not so much would dissolve. Its planes of guests can set the peak, so a random solution's strength may be quite different. The ideal strength is the first peak of the true stress against the engineering strain, along a path that keeps the cell's periodicity and the symmetry that the load leaves. It is an upper bound for a crystal with no defects, and real ones usually fail far below it.", "method": "r²SCAN, PBEsol and RPBE each relaxed the crystal and followed its own path, in VASP 6.6.1 (a patched build), in a cell of 16 atoms with 729 k-points and Methfessel–Paxton smearing of 0.5 eV. All values are from plane waves to 600 eV and the PAW datasets Cu_GW and Mg. Stresses were corrected for the basis's Pulay stress. An optimiser of ours relaxed whatever the load's symmetry leaves free, until what was left should change the stress by about 1% or 0.02 GPa, though a point, even the peak, can be some 6% high where the crystal is about to give way. The highest point was then nudged, within that symmetry, and relaxed again more tightly. A fall of under 2% or 0.12 GPa isn't counted as a peak. The peak is the highest calculated point, so its strain can be off by half a step, and its stress can be about 2% low. The runs had no spin. With no load, the cell was also relaxed from a shake, which found nothing over 0.015 eV lower. The pure host's path, on its own usual k-mesh, was tested near its highest stress, and further back if it was unstable there. The test took the phonons by finite displacements (Phonopy), at the 32 wavevectors of a supercell of 32 atoms with 288 k-points, and long waves in every direction from the elastic constants under that stress. It misses instabilities at other wavevectors, and any that has healed by that strain. Wavevectors are in the conventional cell's reciprocal vectors. There is no spin–orbit coupling, zero-point motion or temperature.", "known_errors": "Values of this sort haven't been checked against measurements. In a sample of cases, a finer k-mesh with less smearing moved most peaks by under 1%, but several metals' by up to 7%. Where a curve pauses, the mesh can also decide whether that pause counts as the first peak, and so change the value severalfold. Single points in a second code, our DFT code, on the same structures gave most peak stresses within 2%, and all over 1 GPa within 6%. A metal's first slope is less certain than its peak. In tests of a metal with a guest, the finer mesh moved changes from the pure host of under 20% by up to 2 percentage points, so a smaller change means little.", "peak_stress_GPa": {"r2SCAN": 4.56, "PBEsol": 4.84, "RPBE": 3.82}, "agreement": "The methods span 1.02 GPa, or 23% of their mean size.", "strain_at_the_peak_percent": {"r2SCAN": 7.5, "PBEsol": 6.9, "RPBE": 7.5}, "how_the_path_ends": {"r2SCAN, PBEsol and RPBE": "The stress passes through a smooth peak."}, "earlier_instability": "Whether a distortion that the path forbids sets in earlier wasn't tested. In r²SCAN, in the pure host, no tested phonon or long wave is clearly unstable at a strain of 6.2%, where the stress is 98% of its highest.", "pure_host_peak_stress_on_the_same_k_points_GPa": {"r2SCAN": 5.43, "PBEsol": 5.67, "RPBE": 4.43}, "change_from_the_pure_host_percent": {"r2SCAN": -16.1, "PBEsol": -14.7, "RPBE": -13.9}, "agreement_on_the_change": "The methods agree on the sign. They span 2.2 percentage points, or 15% of their mean size.", "unstrained_crystal": {"space_group": "Im-3m (229)", "conventional_cell_to_which_the_indices_refer_as_a_mean_over_the_supercell": {"r2SCAN": {"a_ang": 3.609}, "PBEsol": {"a_ang": 3.599}, "RPBE": {"a_ang": 3.71}}, "volume_that_the_guest_adds_good_to_about_1_r2SCAN_ang3": 5.5, "structure_r2SCAN": {"cell_ang": [[3.609, 0.0, 5.104], [3.609, -5.104, 0.0], [3.609, 5.104, 0.0]], "atoms_ang": ["Cu 1.830 1.294 1.294", "Cu 3.609 2.552 2.552", "Cu 5.387 3.809 3.809", "Cu 1.830 -1.294 1.294", "Cu 3.609 0.000 2.515", "Cu 5.439 1.294 3.809", "Cu 3.609 2.515 0.000", "Cu 3.609 -2.552 2.552", "Cu 5.439 -1.294 3.809", "Cu 3.609 0.000 0.000", "Cu 5.387 1.294 1.294", "Cu 5.387 -3.809 3.809", "Cu 3.609 -2.515 0.000", "Cu 5.387 -1.294 1.294", "Cu 7.218 0.000 2.589", "Mg 0.000 0.000 0.000"]}}, "path_r2SCAN": {"columns": ["strain_percent", "stress_GPa", "energy_meV_per_atom", "volume_change_percent", "strain_along_x_percent", "strain_along_y_percent", "the_Cu–Cu_bond_that_stretches_most_ang"], "rows": ["0.0 | 0.03 | 0.0 | 0.0 | 0.0 | 0.0 | 2.515", "1.0 | 1.3 | 0.5 | 0.3 | -0.9 | 0.2 | 2.544", "2.5 | 2.8 | 2.8 | 0.7 | -2.2 | 0.5 | 2.589", "5.0 | 4.31 | 9.3 | 1.2 | -4.6 | 1.0 | 2.666", "6.2 | 4.55 | 13.2 | 1.4 | -6.0 | 1.5 | 2.706", "7.0 | 4.55 | 15.5 | 1.4 | -6.8 | 1.8 | 2.731", "7.5 | 4.56 | 17.2 | 1.4 | -7.4 | 1.9 | 2.748", "8.1 | 4.49 | 19.1 | 1.5 | -8.2 | 2.2 | 2.767", "8.8 | 4.33 | 21.0 | 1.5 | -9.0 | 2.5 | 2.788", "10.0 | 3.5 | 24.4 | 1.3 | -11.0 | 3.5 | 2.83"]}, "path_PBEsol_strain_percent_and_stress_GPa": "0.0 -0.01; 1.0 1.39; 2.5 2.98; 5.0 4.49; 6.2 4.78; 6.9 4.84; 7.5 4.79; 8.1 4.7; 8.8 4.56; 10.0 3.93", "path_RPBE_strain_percent_and_stress_GPa": "0.0 0.05; 1.0 1.02; 2.5 2.32; 5.0 3.55; 6.2 3.77; 7.5 3.82; 8.1 3.77; 10.0 3.27", "at_the_highest_stress_r2SCAN": {"space_group": "Fmmm (69)", "stresses_xx_yy_zz_yz_xz_xy_GPa_tension_positive": [-0.01, -0.03, 4.56, 0.0, 0.0, 0.0], "bonds_in_the_cell_with_their_lengths_unstrained_and_here_ang": ["2 Cu–Cu: 2.51 to 2.75", "4 Cu–Cu: 2.59 to 2.81", "4 Cu–Cu: 2.55 to 2.74", "4 Cu–Cu: 2.52 to 2.68", "2 Cu–Mg: 2.59 to 2.74", "2 Cu–Cu: 2.51 to 2.58", "4 Cu–Cu: 2.59 to 2.65", "7 more sets", "16 Cu–Cu: 2.52 to 2.49", "8 Cu–Cu: 2.51 to 2.47", "8 Cu–Cu: 2.59 to 2.54"], "structure": {"cell_ang": [[3.341, 0.0, 5.486], [3.341, -5.203, 0.0], [3.341, 5.203, 0.0]], "atoms_ang": ["Cu 1.708 1.323 1.405", "Cu 3.341 2.601 2.743", "Cu 4.973 3.879 4.082", "Cu 1.708 -1.323 1.405", "Cu 3.341 0.000 2.748", "Cu 5.048 1.323 4.082", "Cu 3.341 2.581 0.000", "Cu 3.341 -2.601 2.743", "Cu 5.048 -1.323 4.082", "Cu 3.341 0.000 0.000", "Cu 4.973 1.323 1.405", "Cu 4.973 -3.879 4.082", "Cu 3.341 -2.581 0.000", "Cu 4.973 -1.323 1.405", "Cu 6.681 0.000 2.739", "Mg 0.000 0.000 0.000"]}}, "run_times": ["r²SCAN relaxation of the crystal, in VASP, 2 runs (1 atoms): 19 to 227 s each on 16 vCPUs (AMD EPYC).", "r²SCAN relaxations of the crystal with its guest, in VASP (16 atoms): 1,282 s on 32 vCPUs (AMD EPYC).", "r²SCAN relaxations along the path, in VASP, 6 runs (16 atoms): 1,148 to 2,121 s each on 32 vCPUs (AMD EPYC, Intel Xeon).", "r²SCAN relaxations along the path, in VASP, 3 runs (1 atoms): 494 to 1,448 s each on 16 vCPUs (AMD EPYC).", "r²SCAN phonons and stiffness of the unstrained crystal, in VASP (32 atoms): 7,975 s on 32 vCPUs (AMD EPYC).", "r²SCAN phonons and stiffness of the strained crystal, in VASP (32 atoms): 3,327 s on 32 vCPUs (AMD EPYC).", "PBEsol relaxation of the crystal, in VASP (16 atoms): 185 s on 32 vCPUs (AMD EPYC).", "PBEsol relaxations along the path, in VASP, 3 runs (16 atoms): 1,225 to 2,324 s each on 32 vCPUs (AMD EPYC).", "PBEsol relaxation of the crystal, in VASP (1 atoms): 31 s on 16 vCPUs (AMD EPYC).", "PBEsol relaxations along the path, in VASP (1 atoms): 369 s on 16 vCPUs (AMD EPYC).", "RPBE relaxation of the crystal, in VASP (16 atoms): 447 s on 32 vCPUs (Intel Xeon).", "RPBE relaxations along the path, in VASP, 5 runs (16 atoms): 1,288 to 4,616 s each on 32 vCPUs (AMD EPYC, Intel Xeon).", "RPBE relaxation of the crystal, in VASP (1 atoms): 19 s on 16 vCPUs (AMD EPYC).", "RPBE relaxations along the path, in VASP (1 atoms): 271 s on 16 vCPUs (AMD EPYC)."]}